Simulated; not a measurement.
{"title": "Ar dissolved in CoSi, between its sites and at its vacancies", "series": ["Ar in silicides, at vacancies", "Ar in silicides, between the sites", "Light impurities in CoSi, at Co vacancies", "Light impurities in CoSi, at Si vacancies", "Light impurities in CoSi, between the sites"], "method": "Plane-wave PAW DFT in VASP 6.6.1, in a neutral periodic cell of the ideal crystal, of fixed size, with no spin–orbit coupling. The supercells have no spin, though PBEsol tested the guest's main structures for a moment. The learned potentials PET-OMat-S 1.0 and PET-MAD-S 1.6 proposed structures and shaped the optimiser's steps, and give none of the values. r²SCAN relaxed them with quicker settings: a coarse 2×2×2 k-mesh, a smearing of 0.2 eV, a cutoff of 400 eV, and softer PAW datasets, some with fewer semicore shells. Those also gave the guest's force constants, by central differences with the host held still. Its final energies are single points at 500 eV, with the recommended or harder datasets, on a 5×5×5 mesh in the coarse mesh's density (Harris's energy), extrapolated from a smearing of 0.1 eV to none. For those each structure was given any symmetry that it had within 0.1 Å, and stretched to those datasets' lattice, which was relaxed at 800 eV. r²SCAN+rVV10, PBEsol and RPBE gave single points at those structures on the coarse mesh, stretched to each one's own lattice (for r²SCAN+rVV10 only to first order, by the pressure), and take r²SCAN's correction for the mesh and its force constants. Each relaxed its own gases and elements.", "search": "Each potential relaxed the guest from starts all over the crystal and within 2.8 Å of each vacancy, and shook the lowest forms. Forms with a neighbour of another element in the vacancy, and the guest at that neighbour's site, were also sought. r²SCAN screened the unlike low ones by single points, and relaxed the likeliest. A lower form can be missed, and the guest meets no other defect or guest. Twenty random cases were searched again, harder and from another seed but with the same potentials. They gave no lower interstitial, and one trap that was 0.04 eV lower. ", "definitions": "A solution energy is that of putting one guest atom in the crystal, in the lowest form found, and is positive where that costs energy. It's static unless it has the zero-point energies, of the guest and the gas alone. At a vacancy the guest may take the empty site or lie beside it, and the removed atom joins its own pure element (hexagonal close-packed Co; diamond-cubic Si), so those energies are lower in a crystal that is poor in that element, and the sites are not for one equilibrium. A binding energy is that gained when an interstitial guest meets a vacancy that is already there. A solubility is the guests per host atom in equilibrium with 1 bar of each named gas, for an ideal gas and guests that don't meet. Above about −2 it only says how far the guest's activity must fall for the solution to be dilute, and any compound that the guest forms with the host would cap it. Values at a temperature count the guest's own harmonic vibrations and its equivalent places, but not the host's vibrations, expansion, melting or changes of phase, which can be worth a decade or two. A relaxation volume is the defect's swelling of the crystal at a fixed shape: the rise in the cell's pressure times its volume, over the bulk modulus for an even scaling of the perfect crystal. A free crystal's can differ much where the crystal is anisotropic or its atoms shift under pressure, and a small one even in sign. The strain energy is roughly what the even swelling would release, and hasn't been taken off.", "known_errors": "We found no sound measurement for this sort of guest and host, so these values are unchecked. In tests, a still finer mesh moved solution and binding energies by up to 0.07 eV (6%) in eight cases, harder datasets at 600 eV by up to 0.04 eV (1%) in six, and a self-consistent density moved five solution energies by up to 0.03 eV (1%). Seventeen metals' vacancies were within 3% of a second program's. The fine mesh's own correction can be 0.6 eV (20 to 60%), so the other methods, which borrow it, aren't wholly independent. The cell's size wasn't tested. Relaxation volumes come from the coarse mesh, and were up to 12% off for five interstitials, and probably about 20% for copper's vacancy, though one doubtful test gave 50%.", "doubts": ["Some of these results are doubtful; see the notes after them."], "host": {"name": "CoSi", "structure": "FeSi type", "space_group": "P2_13 (198)", "r²SCAN lattice constants, Å": [4.384, 4.384, 4.384], "r²SCAN bulk modulus, under a uniform stretch with no relaxation, GPa": 252, "supercell": "128 sites, about 12 Å or more from their images", "formation energy, eV per atom": {"r²SCAN": -0.51, "r²SCAN+rVV10": -0.53, "PBEsol": -0.74, "RPBE": -0.56}, "r²SCAN mean Bader charges, e": {"Co": -0.54, "Si": 0.54}}, "forms": {"as an interstitial": {"solution energy, eV": {"from Ar gas": {"static": {"r²SCAN": 14.95, "r²SCAN+rVV10": 14.9, "PBEsol": 14.03, "RPBE": 14.03}, "with zero-point energies": {"r²SCAN": 15.0, "r²SCAN+rVV10": 14.96, "PBEsol": 14.09, "RPBE": 14.08}}}, "agreement": "r²SCAN, r²SCAN+rVV10, PBEsol and RPBE put the static solution energy from Ar gas from 14.03 to 14.95 eV, a spread of 6% of r²SCAN's value.", "log₁₀ of the solubility in this form": {"under Ar": {"100 °C": {"r²SCAN": -209.1, "r²SCAN+rVV10": -208.4, "PBEsol": -196.6, "RPBE": -196.7}, "400 °C": {"r²SCAN": -118.9, "r²SCAN+rVV10": -118.5, "PBEsol": -111.9, "RPBE": -112.1}, "800 °C": {"r²SCAN": -77.0, "r²SCAN+rVV10": -76.8, "PBEsol": -72.7, "RPBE": -72.8}}}, "r²SCAN's lowest form": {"form": "The guest is on a site of Co, 0.54 Å from its centre. Site with no atom of its own within 0.7 Å: Si (2.2 Å from the guest). An atom of Co (2.0 Å from the guest) lies off the sites, or shares one. An atom of Si (2.8 Å from the guest) lies off the sites, or shares one.", "guest's nearest atoms' distances, Å": {"Co": [2.03, 2.49], "Si": [2.39, 2.43, 2.61, 2.63]}, "guest's Bader charge, e": -0.3, "guest's Bader volume, Å³": 12.6, "quanta of the guest's vibrations, meV": [29, 33, 44], "relaxation volume, Å³": 30.8, "strain energy of the fixed cell, eV": 0.55, "atoms around the guest (x y z from it, Å)": "Co 0.44 1.55 1.24; Si 0.29 0.94 -2.18; Si -2.35 -0.18 -0.59; Co -0.69 -1.56 -1.82; Si -0.57 -2.52 0.40; Si 2.60 -0.17 -0.41; Si -1.12 2.51 0.40; Co -2.04 0.72 1.77; Co 1.78 2.06 -0.60; Si 1.59 -1.53 1.73; Si 0.17 0.40 2.88; Co 1.57 -2.41 -0.47; Co -0.67 -1.59 2.61; Co 2.60 0.64 1.72; Co -1.95 0.70 -2.68; Si 1.57 -1.53 -2.60"}, "other low forms": [{"static energy over that form, eV": {"r²SCAN": 0.04, "r²SCAN+rVV10": 0.01, "PBEsol": -0.01, "RPBE": 0.19}, "in r²SCAN": {"form": "The guest lies 1.16 Å from the nearest site, which is one of Si. Site with no atom of its own within 0.7 Å: Si (1.2 Å from the guest). An atom of Si (2.2 Å from the guest) lies off the sites, or shares one.", "guest's nearest atoms' distances, Å": {"Co": [1.98, 2.04], "Si": [2.17, 2.29]}, "guest's Bader charge, e": -0.44, "guest's Bader volume, Å³": 12.0, "quanta of the guest's vibrations, meV": [32, 44, 51], "relaxation volume, Å³": 27.9, "strain energy of the fixed cell, eV": 0.46}}]}, "at the Co vacancy": {"lone vacancy's formation energy, eV": {"r²SCAN": 1.25, "r²SCAN+rVV10": 1.32, "PBEsol": 1.63, "RPBE": 1.38}, "solution energy, with the making of the vacancy, eV": {"from Ar gas": {"static": {"r²SCAN": 11.45, "r²SCAN+rVV10": 11.34, "PBEsol": 10.84, "RPBE": 11.03}, "with zero-point energies": {"r²SCAN": 11.49, "r²SCAN+rVV10": 11.38, "PBEsol": 10.89, "RPBE": 11.07}}}, "binding energy, eV": {"static": {"r²SCAN": 4.75, "r²SCAN+rVV10": 4.89, "PBEsol": 4.81, "RPBE": 4.38}, "with zero-point energies": {"r²SCAN": 4.76, "r²SCAN+rVV10": 4.89, "PBEsol": 4.83, "RPBE": 4.38}}, "agreement": "r²SCAN, r²SCAN+rVV10, PBEsol and RPBE put the static binding energy from 4.38 to 4.89 eV, a spread of 11% of r²SCAN's value.", "log₁₀ of the vacancies per host atom that would trap half of the guests": {"100 °C": {"r²SCAN": -64.2, "r²SCAN+rVV10": -65.9, "PBEsol": -64.9, "RPBE": -59.2}, "400 °C": {"r²SCAN": -35.5, "r²SCAN+rVV10": -36.5, "PBEsol": -35.9, "RPBE": -32.8}, "800 °C": {"r²SCAN": -22.2, "r²SCAN+rVV10": -22.8, "PBEsol": -22.5, "RPBE": -20.6}}, "in r²SCAN": {"form": "The guest is on a site of Co, 0.51 Å from its centre.", "guest's nearest atoms' distances, Å": {"Si": [2.42, 2.42, 2.42, 2.65, 2.65, 2.65, 2.78], "Co": [2.64, 2.64, 2.64, 3.01, 3.01, 3.01]}, "guest's Bader charge, e": -0.35, "guest's Bader volume, Å³": 13.2, "quanta of the guest's vibrations, meV": [27, 27, 36], "relaxation volume, Å³": 15.2, "strain energy of the fixed cell, eV": 0.14, "atoms around the guest (x y z from it, Å)": "Si 0.29 -0.75 2.29; Si -2.29 0.29 0.75; Si -0.75 -2.29 -0.29; Co -1.98 -0.64 -1.63; Co -0.64 1.63 1.98; Co 1.63 -1.98 0.64; Si -0.53 2.58 -0.28; Si 0.28 -0.53 -2.58; Si 2.58 0.28 0.53; Si 1.60 1.60 -1.60; Co -0.60 1.59 -2.49; Co 1.59 2.49 0.60; Co 2.49 -0.60 -1.59; Co -0.61 -2.82 1.92; Co -2.82 -1.92 0.61; Co -1.92 -0.61 2.82"}}, "at the Si vacancy": {"lone vacancy's formation energy, eV": {"r²SCAN+rVV10": 2.9, "PBEsol": 3.14, "RPBE": 2.51}, "solution energy, with the making of the vacancy, eV": {"from Ar gas": {"static": {"r²SCAN": 10.3, "r²SCAN+rVV10": 10.22, "PBEsol": 9.77, "RPBE": 9.95}, "with zero-point energies": {"r²SCAN": 10.34, "r²SCAN+rVV10": 10.26, "PBEsol": 9.81, "RPBE": 9.99}}}, "binding energy, eV": {"static": {"r²SCAN": 7.39, "r²SCAN+rVV10": 7.58, "PBEsol": 7.4, "RPBE": 6.59}, "with zero-point energies": {"r²SCAN": 7.4, "r²SCAN+rVV10": 7.59, "PBEsol": 7.42, "RPBE": 6.6}}, "log₁₀ of the vacancies per host atom that would trap half of the guests": {"100 °C": {"r²SCAN": -100.0, "r²SCAN+rVV10": -102.4, "PBEsol": -100.0, "RPBE": -89.2}, "400 °C": {"r²SCAN": -55.4, "r²SCAN+rVV10": -56.8, "PBEsol": -55.4, "RPBE": -49.5}, "800 °C": {"r²SCAN": -34.7, "r²SCAN+rVV10": -35.6, "PBEsol": -34.7, "RPBE": -31.1}}, "in r²SCAN": {"form": "The guest is on a site of Si, 0.23 Å from its centre.", "guest's nearest atoms' distances, Å": {"Co": [2.3, 2.3, 2.3, 2.59, 2.59, 2.59, 2.63], "Si": [2.88, 2.88, 2.88]}, "guest's Bader charge, e": -0.22, "guest's Bader volume, Å³": 12.4, "quanta of the guest's vibrations, meV": [26, 26, 30], "relaxation volume, Å³": 11.0, "strain energy of the fixed cell, eV": 0.07, "atoms around the guest (x y z from it, Å)": "Co 0.78 -2.15 -0.19; Co -0.19 -0.78 2.15; Co 2.15 0.19 0.78; Co -2.48 0.19 0.74; Co 0.74 2.48 -0.19; Co -0.19 -0.74 -2.48; Co -1.52 1.52 -1.52; Si 0.74 1.56 2.14; Si -1.56 -2.14 0.74; Si 2.14 -0.74 -1.56; Si -1.53 2.35 0.67; Si -2.35 -0.67 -1.53; Si 0.67 1.53 -2.35"}}}, "notes_on_the_results": {"doubts": ["The fixed cell holds 0.55 eV of strain with the lowest interstitial, and in a larger one its energy would probably be lower by half of that or more."]}, "run_times": ["a perfect crystal, relaxed in r²SCAN in VASP, 4 runs (2 to 8 atoms): 74 to 259 s each on 32 vCPUs (AMD EPYC, Intel Xeon).", "a perfect crystal, relaxed in PBEsol in VASP, 3 runs (2 to 8 atoms): 35 to 140 s each on 32 vCPUs (AMD EPYC, Intel Xeon).", "a perfect crystal, relaxed in RPBE in VASP, 3 runs (2 to 8 atoms): 33 to 172 s each on 32 vCPUs (AMD EPYC, Intel Xeon).", "a perfect crystal, relaxed in r²SCAN+rVV10 in VASP, 3 runs (2 to 8 atoms): 77 to 322 s each on 32 vCPUs (AMD EPYC, Intel Xeon).", "a reference gas, relaxed in r²SCAN in VASP, with its vibrations (1 atoms): 55 s on 16 vCPUs (AMD EPYC).", "a reference gas, relaxed in PBEsol in VASP, with its vibrations (1 atoms): 25 s on 16 vCPUs (Intel Xeon).", "a reference gas, relaxed in RPBE in VASP, with its vibrations (1 atoms): 31 s on 16 vCPUs (AMD EPYC).", "a reference gas, relaxed in r²SCAN+rVV10 in VASP, with its vibrations (1 atoms): 80 s on 16 vCPUs (Intel Xeon).", "single points in r²SCAN and r²SCAN+rVV10 in VASP, with Bader charges by critic2, and r²SCAN's levels on the fine mesh, 12 runs (127 to 129 atoms): 2,757 to 11,777 s each on 32 vCPUs (AMD EPYC, Intel Xeon).", "a PBEsol single point in VASP, on the coarse mesh, 12 runs (127 to 129 atoms): 638 to 1,196 s each on 16 vCPUs (AMD EPYC, Intel Xeon).", "a RPBE single point in VASP, on the coarse mesh, 12 runs (127 to 129 atoms): 884 to 1,433 s each on 16 vCPUs (AMD EPYC, Intel Xeon).", "a search for forms and paths with the learned potential PET-OMat-S 1.0, which only proposes structures (129 atoms): 480 s on 8 vCPUs (Intel Xeon).", "a search for forms and paths with the learned potential PET-MAD-S 1.6, which only proposes structures (129 atoms): 1,301 s on 8 vCPUs (AMD EPYC).", "the choice of the next runs, with any further paths from the learned potential PET-OMat-S 1.0, 13 runs: 2 to 183 s each on 4 vCPUs (AMD EPYC, Intel Xeon).", "a r²SCAN single point in VASP, to screen a proposed structure, 50 runs (127 to 129 atoms): 876 to 2,610 s each on 16 vCPUs (AMD EPYC, Intel Xeon).", "a r²SCAN relaxation in VASP, with the guest's force constants, 7 runs (128 to 129 atoms): 2,753 to 5,677 s each on 32 vCPUs (AMD EPYC, Intel Xeon).", "a r²SCAN search for a saddle in VASP, with the guest's force constants and a descent to its ends, 10 runs (129 atoms): 5,482 to 27,547 s each on 32 vCPUs (AMD EPYC, Intel Xeon).", "PBEsol single points in VASP, with and without spin, 4 runs (128 to 129 atoms): 1,854 to 3,095 s each on 16 vCPUs (AMD EPYC, Intel Xeon).", "a search for single sites' forms with the learned potential PET-MAD-S 1.6, which only proposes structures, 2 runs (127 atoms): 418 to 723 s each on 4 vCPUs (AMD EPYC).", "a search for single sites' forms with the learned potential PET-OMat-S 1.0, which only proposes structures, 2 runs (127 atoms): 180 to 318 s each on 4 vCPUs (AMD EPYC).", "a r²SCAN relaxation in VASP, 2 runs (127 atoms): 1,200 to 1,360 s each on 32 vCPUs (AMD EPYC).", "a search for the guest's forms at a vacancy with the learned potential PET-OMat-S 1.0, which only proposes structures, 4 runs (128 atoms): 110 to 248 s each on 8 vCPUs (AMD EPYC, Intel Xeon).", "a search for the guest's forms at a vacancy with the learned potential PET-MAD-S 1.6, which only proposes structures, 2 runs (128 atoms): 222 to 292 s each on 8 vCPUs (AMD EPYC, Intel Xeon)."]}